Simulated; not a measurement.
{"formula": "V10Si6P", "space_group": "P-31m", "property": "orbital make-up of the electronic states", "method": {"name": "r²SCAN, with Löwdin's projections of the states", "program": "our DFT code", "known_error": "In our tests on 61 crystals, our DFT code and VASP agreed within 0.05 eV on a centre and 1 point on a share nine times in ten, but another choice of orbitals often changes a share by 10 to 60% of itself, and typically moves a centre by 0.1 eV, or by 0.3 for an early metal's d and 0.7 for a metal's p."}, "notes": ["Our DFT code projects the states on free atoms' orbitals, made orthogonal by Löwdin's method, and our own script averages over energy, so counts and shares are approximate.", "A shell's centre is the mean energy of the middle 80% of its filled states, over all its element's atoms, and its marks are the means around their 10% and 90% points. Its count includes its share of the bonds, so a formally empty shell has one too.", "Energies are from the Fermi level, and states are counted down to −17 eV. A shell may have gaps between its marks, so its centre is a mean and needn't be a level. Weight in a distant band can pull a mark far out, and the centre too.", "Densities of states are of both spins, and are converged to about 5%, except beside narrow peaks and in dips. Those at the Fermi level are averaged over about 0.1 eV, so beside a steep edge they take in its tail.", "The rest of the states lies in shells that aren't named, such as most elements' outer s, or in no orbital, as between the atoms. Most metals' empty p shells aren't projected on, so their neighbours' counts and shares take in part of that weight."], "caution": "The crystal's structure or ground state is in some doubt; see the notes after the results.", "structure": {"cell": {"a": 7.207, "c": 4.861}, "sites": [["V", "2c", "1/3", "2/3", 0], ["V", "2d", "1/3", "2/3", 0.5], ["V", "6k", 0.2578, 0, 0.2634], ["Si", "6k", 0.3972, 0, 0.7501], ["P", "1a", 0, 0, 0]], "relaxed_in": "r²SCAN", "starting_structure": "a guess, made by putting other elements into another crystal's structure, and relaxing or resizing it with learned potentials"}, "values": {"filled_shells": {"V 3d": {"electrons_per_atom": 4.1, "centre_eV": -2.21, "lower_mark_eV": -5.3, "upper_mark_eV": -0.5}, "Si 3p": {"electrons_per_atom": 3.0, "centre_eV": -3.95, "lower_mark_eV": -7.1, "upper_mark_eV": -2.0}, "P 3p": {"electrons_per_atom": 3.5, "centre_eV": -5.07, "lower_mark_eV": -7.4, "upper_mark_eV": -2.9}}, "states_at_the_fermi_level_per_eV_per_atom": 0.63, "mean_states_per_eV_per_atom_in_ranges_from_the_fermi_level": {"−1.5 to 0 eV": 0.58, "−0.3 to 0 eV": 0.59, "0 to 0.3 eV": 0.69, "0 to 1.5 eV": 0.96}, "shares_at_the_fermi_level_percent": {"V 3d": 91, "Si 3p": 3, "the rest": 5}, "states_at_the_fermi_level_per_eV_per_atom_of_its_element": {"V 3d": 0.98, "Si 3p": 0.061, "P 3p": 0.044}}, "ground_state": {"method": "r²SCAN", "program": "our DFT code", "energy_above_hull_meV_per_atom": 0, "magnetic_order": "ferromagnetic", "kind_of_order_is_decided_in_this_method": false}, "notes_on_the_results": {"notes": ["Within 1.5 eV of the Fermi level the density of states, per eV and atom and averaged over about 0.1 eV, is highest (1.34) at +0.60 eV. Within 1.5 eV of the Fermi level it is lowest (0.42) at −0.40 eV.", "The remaining notes are on the crystal's structure and ground state.", "The magnetic order is undecided, since the lowest states are too close to rank with confidence. DFT often gives a metal weak moments that the real one lacks, so this one's may not be real."]}, "run_times": {"this_property": ["Our DFT code, r²SCAN single point with density of states, 2 runs (17 atoms, 1,694-point k-mesh for the density of states, spin-polarised): 78 s (252 k-points) and 2.8 min (891 k-points) on 16 vCPUs (AMD EPYC)."]}}